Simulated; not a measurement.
{"formula": "Sr10N5Br4Cl", "space_group": "R-3m", "property": "band gap", "method": {"name": "HSE06, without phonons or spin–orbit coupling, but for the values that name the coupling", "program": "dft", "known_error": "In our tests on 150 semiconductors to which it gave 1 to 4 eV, HSE06 missed the measured gap by 0.3 eV on average, and was up to about 1 eV too narrow in ionic ones."}, "notes": ["Whether the gap is direct is left open, since the calculated cell is nearly 5 copies of a smaller one, whose bands it folds together."], "values": {"band_gap_eV": 2.91, "gap_type": null, "least_direct_gap_eV": null, "band_gap_with_spin_orbit_eV": 2.89}, "structure": {"cell": {"a": 3.924, "c": 109.039}, "sites": [["Sr", "6c", 0, 0, 0.0551], ["Sr", "6c", 0, 0, 0.1468], ["Sr", "6c", 0, 0, 0.2538], ["Sr", "6c", 0, 0, 0.3456], ["Sr", "6c", 0, 0, 0.4557], ["N", "3a", 0, 0, 0], ["N", "6c", 0, 0, 0.1987], ["N", "6c", 0, 0, 0.4006], ["Br", "6c", 0, 0, 0.1009], ["Br", "6c", 0, 0, 0.2997], ["Cl", "3b", 0, 0, 0.5]], "relaxed_in": "r²SCAN", "starting_structure": "a guess, made by putting other elements into another crystal's structure, and relaxing or resizing it with learned potentials"}, "ground_state": {"method": "r²SCAN", "program": "dft", "energy_above_hull_meV_per_atom": 0, "band_gap_eV": 2.27, "magnetic_order": "none"}, "notes_on_the_results": {"notes": ["The gap with spin–orbit coupling is HSE06's, less the 0.02 eV that the coupling takes from the gap in r²SCAN on this structure."]}, "run_times": {"this_property": ["HSE06 single point with band energies (20 atoms, 49 k-points, bands at 3 k-points): 33 s on 16 vCPUs (AMD EPYC).", "r²SCAN+SOC single point with band energies (20 atoms, 49 k-points, with a search for the band edges over many further k-points): 40 s on 16 vCPUs (Intel Xeon).", "Together these used 19 vCPU-minutes.", "Of these, the runs added for a study of the band edges with spin–orbit coupling (methods run: r²SCAN+SOC) used 11 vCPU-minutes.", "A calculation may also rest on runs that weren't added for it."]}}